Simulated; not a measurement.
{"formula": "TiTa3Se6", "space_group": "P6_322", "property": "orbital make-up of the electronic states", "method": {"name": "r²SCAN, with Löwdin's projections of the states", "program": "our DFT code", "known_error": "In our tests on 61 crystals, our DFT code and VASP agreed within 0.05 eV on a centre and 1 point on a share nine times in ten, but another choice of orbitals often changes a share by 10 to 60% of itself, and typically moves a centre by 0.1 eV, or by 0.3 for an early metal's d and 0.7 for a metal's p."}, "notes": ["Our DFT code projects the states on free atoms' orbitals, made orthogonal by Löwdin's method, and our own script averages over energy, so counts and shares are approximate.", "A shell's centre is the mean energy of the middle 80% of its filled states, over all its element's atoms, and its marks are the means around their 10% and 90% points. Its count includes its share of the bonds, so a formally empty shell has one too.", "Energies are from the Fermi level, and states are counted down to −17 eV. A shell may have gaps between its marks, so its centre is a mean and needn't be a level. Weight in a distant band can pull a mark far out, and the centre too.", "Densities of states are of both spins, and are converged to about 5%, except beside narrow peaks and in dips. Those at the Fermi level are averaged over about 0.1 eV, so beside a steep edge they take in its tail.", "The rest of the states lies in shells that aren't named, such as most elements' outer s, or in no orbital, as between the atoms. Most metals' empty p shells aren't projected on, so their neighbours' counts and shares take in part of that weight.", "These states are calculated without spin–orbit coupling, which would split Se 4p and Ta 5d.", "The remaining notes are on the crystal's structure and ground state.", "Without a U, r²SCAN can turn an insulating sulfide or selenide with moments into a metal, as r²SCAN did GaV₄S₈ in our tests, though most such metals had no gap in HSE06 either.", "r²SCAN can give a metal moments that are too large, or that the real one lacks, and can choose the wrong order."], "caution": "The crystal's structure or ground state is in some doubt; see the notes after the results.", "values": {"filled_shells": {"Ti 3d": {"electrons_per_atom": 2.8, "centre_eV": -2.49, "lower_mark_eV": -7.0, "upper_mark_eV": -0.5}, "Ta 5d": {"electrons_per_atom": 4.1, "centre_eV": -3.21, "lower_mark_eV": null, "upper_mark_eV": -0.8}, "Se 4p": {"electrons_per_atom": 4.4, "centre_eV": -4.32, "lower_mark_eV": -6.4, "upper_mark_eV": -2.4}}, "states_at_the_fermi_level_per_eV_per_atom": 0.15, "mean_states_per_eV_per_atom_in_ranges_from_the_fermi_level": {"−1.5 to 0 eV": 0.46, "−0.3 to 0 eV": 0.1, "0 to 0.3 eV": 0.29, "0 to 1.5 eV": 0.43}, "shares_at_the_fermi_level_percent": {"Ti 3d": 64, "Ta 5d": 24, "Se 4p": 7, "the rest": 5}, "states_at_the_fermi_level_per_eV_per_atom_of_its_element": {"Ti 3d": 0.99, "Ta 5d": 0.12, "Se 4p": 0.018}}, "structure": {"cell": {"a": 6.005, "c": 13.156}, "sites": [["Ti", "2c", "1/3", "2/3", 0.25], ["Ta", "2a", 0, 0, 0], ["Ta", "4f", "1/3", "2/3", 0.0001], ["Se", "12i", 0.0034, 0.333, 0.8733]], "relaxed_in": "r²SCAN", "starting_structure": "a guess, made by putting other elements into another crystal's structure, and relaxing or resizing it with learned potentials"}, "ground_state": {"method": "r²SCAN", "program": "our DFT code", "energy_above_hull_meV_per_atom": 0, "magnetic_order": "ferromagnetic", "kind_of_order_is_decided_in_this_method": false}, "notes_on_the_results": {"notes": ["Part of Ta 5d lies far down, among the s bands, which pull its lower mark down to −8.9 eV, so that isn't given as a value.", "Within 1.5 eV of the Fermi level the density of states, per eV and atom and averaged over about 0.1 eV, is highest (0.76) at −1.05 eV. It stays above half of that from −1.43 to −0.43 eV. Within 1.5 eV of the Fermi level it is lowest (0.076) at +0.45 eV.", "The remaining notes are on the crystal's structure and ground state.", "The magnetic order is undecided, since the lowest states are too close to rank with confidence."]}, "run_times": {"this_property": ["Our DFT code, r²SCAN single point with density of states, 2 runs (20 atoms, 845-point k-mesh for the density of states, spin-polarised): 9.6 min (147 k-points) and 19 min (484 k-points) on 16 vCPUs (Intel Xeon)."]}}